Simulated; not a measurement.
{"material": "Pnma CaZrO₃(001) on F-43m YPtSb(110)", "family": "junctions of semiconductors and insulators", "design": {"substrate": "YPtSb", "film": "CaZrO3", "fit": 1}, "method": "One abrupt interface between two stoichiometric slabs in vacuum, at 0 K, with the film strained to the substrate. Indices are on the axes of each space group's standard setting. Each crystal was relaxed beforehand in r²SCAN+rVV10 in VASP. The learned potential PET-MAD ranked its faces and endings, and with D3 chose the arrangement, and but for magnetic metals and some other magnets set the film's thinning and inner displacements and each slab's far face, which DFT holds as they are. r²SCAN+rVV10 in our DFT code (PAW, 480 eV, dipole correction) relaxed up to 6 Å on each side of the interface, and the same atoms of each slab alone, for up to three pairs of endings. The values are those of the pair with the highest work of separation less the cost of its two cuts, which is the potential's less what the bare slabs gain in DFT. Band edges are those of the unstrained bulk crystals in HSE06, plus any spin–orbit shift from r²SCAN in VASP, lined up by the atoms' potentials in each slab's middle, and followed to the interface along any field there.", "check_against_measurements": {"summary": "The valence offsets were compared with published measurements on 103 pairs, whatever face was measured, and the conduction offsets on 40, many of them derived from measured gaps. They were 0.91 and 0.93 eV off (root mean square). Half of the valence offsets were within 0.38 eV, but 19 missed by over 1 eV, and the worst by 3.9 eV. Sorted afterwards, those with a face that is said to be made neutral by a partly filled plane, or with a warning of a field, did no better than predicting no change, and those with a gap of over 6 eV were about 1.2 eV off. The work and the dipole are unchecked. About a fifth of the library was added after this comparison: most of its magnets, ordered alloys and semimetals, every crystal of over 24 atoms, and those with Pr, Nd or a noble gas.", "properties": {"valence offset": {"bar": "missed, with a mean error in a change of 0.92 eV, against a bar of 0.35 and 1.76 for predicting no change", "least_change_taken_as_resolved": "0.95 eV"}, "conduction offset": {"bar": "missed, with a mean error in a change of 0.70 eV, against a bar of 0.35 and 1.42 for predicting no change", "least_change_taken_as_resolved": "0.95 eV"}}}, "known_limit": "Our DFT code often warns that a k-mesh, which is shifted off Γ, lacks the crystal's symmetry. For 107 bulk crystals with that warning, the HSE06 gaps were within 0.1 eV of VASP's. Its effect on the slabs is untested.", "warnings": ["Nothing tests how far the two crystals would react in time, or whether this interface could be grown. Other faces, endings or oxygen contents can give very different values."], "caution": "Some of these results are doubtful; see the notes after them.", "substrate": {"formula": "YPtSb", "space_group": "F-43m", "lattice_lengths_A": [6.566, 6.566, 6.566], "face": "(110)", "cells_in_the_ending": 1, "outer_planes_before_relaxing": "YPtSb, YPtSb at 2.3 Å", "on_the_relaxed_bare_face": "each element's outermost atom lies at a depth of 0.0 Å for Sb, 0.1 Å for Y and 0.3 Å for Pt", "hse06_gap_eV": 0.64, "r2scan_rvv10_gap_without_spin_orbit_coupling_eV": 0.53, "spin_orbit_coupling_included": true, "bare_ionisation_energy_eV": 3.62, "bare_electron_affinity_eV": 2.98}, "film": {"formula": "CaZrO3", "space_group": "Pnma", "lattice_lengths_A": [5.766, 7.999, 5.572], "face": "(001)", "cells_in_the_ending": 1, "outer_planes_before_relaxing": "O₂, O at 0.5 Å, Ca₂Zr₂ at 1.1 Å, O at 1.7 Å", "on_the_relaxed_bare_face": "each element's outermost atom lies at a depth of 0.0 Å for O, 0.5 Å for Ca and 0.8 Å for Zr", "note": "The lattice lengths are the unstrained crystal's, and the bare levels the strained film's.", "hse06_gap_eV": 5.63, "r2scan_rvv10_gap_without_spin_orbit_coupling_eV": 4.57, "spin_orbit_coupling_included": true, "bare_ionisation_energy_eV": 7.1, "bare_electron_affinity_eV": 1.47}, "fit": "2 cells of CaZrO₃(001) on 3 of YPtSb(110), with [010] along [1-1-2], in 91.4 Å² and 230 atoms; the film is strained by +0.5% and −1.4% in the plane and +0.5% along its normal", "values": {"valence_offset_eV": -4.15, "conduction_offset_eV": 0.84, "work_of_separation_J_per_m2": 1.11, "shortest_distance_across_A": 2.13, "interface_dipole_eV": -0.68, "alignment": "straddling (type I), with the lower conduction edge in YPtSb and the higher valence edge in YPtSb"}, "standard_errors": {}, "definitions": {"valence_offset_eV": "The film's valence edge less the substrate's.", "conduction_offset_eV": "The film's conduction edge less the substrate's.", "work_of_separation_J_per_m2": "The energy to part the interface into two relaxed slabs, with the film still strained.", "shortest_distance_across_A": "The shortest distance between an atom of the substrate and one of the film.", "interface_dipole_eV": "How far joining raises the film's levels against the substrate's, from where a common vacuum level puts them."}, "search": ["the learned potential PET-MAD, with D3's dispersion, relaxed 32 placings, and has a work of separation of 1.21 J/m² for this one", "YPtSb ends, before relaxing and in one cell of its face, in YPtSb, YPtSb at 2.3 Å", "CaZrO₃ ends, before relaxing and in one cell of its face, in O₂, O at 0.5 Å, Ca₂Zr₂ at 1.1 Å, O at 1.7 Å"], "other_endings": [], "bonding": "shortest distance across 2.13 Å (O–Y, the film's atom first); contacts within 1.17 times their covalent radii and 0.7 Å of both atoms' shortest: O–Y 4.4 per nm² at 2.13–2.28 Å, Zr–Pt 1.1 per nm² at 2.74 Å, Ca–Pt 3.3 per nm² at 3.14–3.30 Å, Zr–Sb 2.2 per nm² at 3.34–3.50 Å, Ca–Sb 2.2 per nm² at 3.39–3.51 Å", "structure": {"cell_A": [[4.643, 6.566, 0.0], [-9.285, 6.566, 0.0], [0.0, 0.0, 56.0]], "symbols": "Y Pt Sb Y Pt Sb Y Pt Sb Y Pt Sb Y Pt Sb Y Pt Sb Y Pt Sb Y Pt Sb Y Pt Sb Y Pt Sb Y Pt Sb Y Pt Sb Y Pt Sb Y Pt Sb Y Pt Sb Y Pt Sb Y Pt Sb Y Pt Sb Y Pt Sb Y Pt Sb Y Pt Sb Y Pt Sb Y Pt Sb Y Pt Sb Y Pt Sb Y Pt Sb Y Pt Sb Y Pt Sb Y Pt Sb Y Pt Sb O O O Ca Zr Zr Ca O O O O O O Ca Zr Zr Ca O O O O O O Ca Zr Zr Ca O O O O O O Ca Zr Zr Ca O O O O O O Ca Zr Zr Ca O O O O O O Ca Zr Zr Ca O O O O O O Ca Zr Zr Ca O O O O O O Ca Zr Zr Ca O O O O O O Ca Zr Zr Ca O O O O O O Ca Zr Zr Ca O O O O O O Ca Zr Zr Ca O O O O O O Ca Zr Zr Ca O O O O O O Ca Zr Zr Ca O O O O O O Ca Zr Zr Ca O O O", "substrate_atoms": 90, "positions_from_the_learned_potential_A": [[-2.32, 9.84, 7.32], [-4.64, 11.52, 7.52], [-2.32, 6.56, 7.22], [-4.64, 6.59, 9.65], [-2.32, 8.24, 9.63], [-4.64, 9.83, 9.65], [-2.32, 9.85, 11.96], [-4.64, 11.49, 11.96], [-2.32, 6.57, 11.96], [-4.64, 13.13, 14.29], [-2.32, 8.21, 14.29], [-4.64, 9.85, 14.29], [-2.32, 9.85, 16.61], [-4.64, 11.49, 16.61], [-2.32, 6.57, 16.61], [-4.64, 6.57, 18.93], [-2.32, 8.21, 18.93], [-4.64, 9.85, 18.93], [-2.32, 9.85, 21.25], [-4.64, 11.49, 21.25], [-6.96, 6.57, 21.25], [-4.64, 6.57, 23.57], [-2.32, 8.21, 23.57], [-4.64, 9.85, 23.57], [-2.38, 9.89, 25.83], [-4.65, 11.56, 25.93], [-2.3, 6.53, 25.91], [-4.57, 6.56, 28.38], [-2.13, 8.22, 27.98], [-4.63, 9.92, 28.28], [-6.96, 9.84, 7.32], [0.0, 4.96, 7.52], [-6.96, 6.56, 7.22], [0.0, 0.02, 9.65], [-6.97, 8.24, 9.63], [-0.0, 3.27, 9.65], [2.32, 3.28, 11.96], [0.0, 4.92, 11.96], [-6.96, 6.57, 11.96], [-0.0, 6.57, 14.29], [-6.96, 8.21, 14.29], [0.0, 3.28, 14.29], [-6.96, 9.85, 16.61], [-0.0, 4.92, 16.61], [-6.96, 6.57, 16.61], [0.0, 0.0, 18.93], [-6.96, 8.21, 18.93], [0.0, 3.28, 18.93], [-6.96, 9.85, 21.25], [-0.0, 4.92, 21.25], [2.32, 6.57, 21.25], [0.0, 0.0, 23.57], [-6.96, 8.21, 23.57], [-0.0, 3.28, 23.57], [-6.94, 9.85, 25.91], [0.0, 4.96, 25.85], [-6.97, 6.57, 25.94], [-0.18, 0.42, 28.09], [-6.86, 8.19, 28.14], [0.09, 3.56, 28.22], [-2.32, 3.27, 7.32], [-4.64, 4.96, 7.52], [2.32, 6.56, 7.22], [0.0, 6.59, 9.65], [-2.32, 1.68, 9.63], [-0.0, 9.83, 9.65], [-2.32, 3.28, 11.96], [-4.64, 4.92, 11.96], [2.32, 6.57, 11.96], [-4.64, 6.57, 14.29], [2.32, 8.21, 14.29], [-0.0, 9.85, 14.29], [-2.32, 3.28, 16.61], [-4.64, 4.92, 16.61], [2.32, 6.57, 16.61], [-0.0, 6.57, 18.93], [-2.32, 1.64, 18.93], [-0.0, 9.85, 18.93], [-2.32, 3.28, 21.25], [-4.64, 4.92, 21.25], [-2.32, 6.57, 21.25], [-0.0, 6.57, 23.57], [2.32, 8.21, 23.57], [-4.64, 3.28, 23.57], [-2.29, 3.28, 25.89], [-4.64, 4.92, 25.98], [2.34, 6.53, 25.77], [0.43, 6.76, 28.18], [-2.44, 2.72, 28.62], [-0.23, 9.93, 28.22], [-3.86, 2.73, 48.78], [-1.46, 6.13, 48.77], [-0.85, 3.15, 48.57], [-1.19, 8.32, 48.04], [-0.11, 5.01, 47.94], [-2.35, 1.84, 47.94], [-3.56, 5.07, 48.26], [-3.13, 9.69, 47.95], [-5.26, 4.26, 46.84], [-3.37, 6.93, 46.83], [-2.81, 2.5, 46.13], [-0.89, 5.22, 46.13], [-0.81, 8.05, 45.79], [-5.43, 6.39, 45.2], [-2.22, 6.58, 45.19], [-4.54, 3.3, 45.19], [1.04, 6.73, 45.05], [-3.54, 5.05, 44.59], [-1.53, 10.42, 44.03], [-3.28, 7.93, 44.03], [0.79, 8.82, 43.47], [-1.0, 6.28, 43.47], [-1.22, 3.41, 42.96], [-1.25, 8.36, 42.44], [0.13, 4.92, 42.37], [-2.19, 1.64, 42.37], [-3.13, 4.76, 42.29], [-3.15, 9.71, 41.77], [-5.17, 4.3, 41.26], [-3.38, 6.84, 41.26], [-2.85, 2.66, 40.67], [-1.06, 5.2, 40.67], [-0.83, 8.06, 40.16], [-5.45, 6.4, 39.63], [-2.19, 6.56, 39.56], [-4.51, 3.28, 39.57], [1.07, 6.72, 39.49], [-3.55, 5.06, 38.97], [-1.53, 10.46, 38.46], [-3.32, 7.92, 38.46], [0.79, 8.82, 37.87], [-1.0, 6.28, 37.87], [-1.22, 3.41, 37.36], [-1.25, 8.36, 36.83], [0.13, 4.92, 36.76], [-2.19, 1.64, 36.76], [-3.13, 4.76, 36.69], [-3.15, 9.71, 36.17], [-5.17, 4.3, 35.66], [-3.38, 6.84, 35.66], [-2.86, 2.6, 35.01], [-1.12, 5.2, 35.12], [-0.86, 8.09, 34.46], [-5.44, 6.45, 34.03], [-2.19, 6.53, 33.97], [-4.49, 3.3, 33.95], [1.11, 6.78, 33.98], [-3.49, 5.01, 33.39], [-6.08, 4.31, 33.04], [-3.53, 7.81, 33.03], [0.74, 8.94, 32.1], [-1.21, 6.11, 32.18], [-1.19, 3.28, 31.65], [-1.16, 8.02, 30.99], [0.25, 4.76, 31.26], [2.43, 8.11, 31.06], [-3.11, 4.79, 31.15], [-2.82, 9.63, 31.12], [-5.23, 4.8, 29.82], [-3.33, 6.9, 30.21], [-8.5, 6.02, 48.78], [-6.1, 9.41, 48.77], [-5.49, 6.43, 48.57], [3.45, 5.04, 48.04], [-4.76, 8.29, 47.94], [-7.0, 5.12, 47.94], [1.08, 1.79, 48.26], [1.51, 6.41, 47.95], [-0.61, 0.98, 46.84], [1.27, 3.65, 46.83], [-7.46, 5.78, 46.13], [-5.53, 8.5, 46.13], [-5.45, 11.33, 45.79], [-0.79, 3.11, 45.2], [-6.86, 9.87, 45.19], [-9.18, 6.58, 45.19], [-3.6, 10.02, 45.05], [1.11, 1.77, 44.59], [3.12, 7.14, 44.03], [1.36, 4.65, 44.03], [-3.85, 12.1, 43.47], [-5.65, 9.56, 43.47], [-5.87, 6.7, 42.96], [3.39, 5.08, 42.44], [-4.51, 8.2, 42.37], [-6.83, 4.92, 42.37], [-7.77, 8.04, 42.29], [1.49, 6.42, 41.77], [-0.53, 1.02, 41.26], [1.26, 3.56, 41.26], [-7.49, 5.95, 40.67], [-5.7, 8.48, 40.67], [-5.48, 11.35, 40.16], [-0.81, 3.12, 39.63], [-6.83, 9.84, 39.56], [-9.15, 6.56, 39.57], [-3.57, 10.0, 39.49], [1.1, 1.77, 38.97], [3.11, 7.18, 38.46], [1.32, 4.64, 38.46], [-3.85, 12.1, 37.87], [-5.65, 9.56, 37.87], [-5.87, 6.7, 37.36], [3.39, 5.08, 36.83], [-4.51, 8.2, 36.76], [-6.83, 4.92, 36.76], [-7.77, 8.04, 36.69], [1.49, 6.42, 36.17], [-0.53, 1.02, 35.66], [1.26, 3.56, 35.66], [-7.53, 5.95, 35.04], [-5.76, 8.52, 35.1], [-5.5, 11.41, 34.55], [-0.8, 3.17, 34.03], [-6.85, 9.88, 33.95], [-9.17, 6.58, 33.95], [-3.55, 10.02, 33.91], [1.07, 1.81, 33.36], [3.03, 7.17, 32.78], [1.03, 4.7, 33.15], [-3.78, 12.23, 32.16], [-5.42, 9.67, 32.43], [-5.95, 6.89, 31.65], [-5.66, 11.47, 31.01], [-4.41, 8.27, 31.3], [-6.73, 4.92, 31.29], [-7.94, 8.07, 31.09], [0.9, 6.62, 30.38], [3.96, 7.02, 30.18], [1.76, 3.68, 30.82]], "relaxed_positions_A": [[-2.32, 9.84, 7.32], [-4.64, 11.52, 7.52], [-2.32, 6.56, 7.22], [-4.64, 6.59, 9.65], [-2.32, 8.24, 9.63], [-4.64, 9.83, 9.65], [-2.32, 9.85, 11.96], [-4.64, 11.49, 11.96], [-2.32, 6.57, 11.96], [-4.64, 13.13, 14.29], [-2.32, 8.21, 14.29], [-4.64, 9.85, 14.29], [-2.32, 9.85, 16.61], [-4.64, 11.49, 16.61], [-2.32, 6.57, 16.61], [-4.64, 6.57, 18.93], [-2.32, 8.21, 18.93], [-4.64, 9.85, 18.93], [-2.32, 9.85, 21.25], [-4.64, 11.49, 21.25], [-6.96, 6.57, 21.25], [-4.64, 6.57, 23.57], [-2.32, 8.21, 23.57], [-4.64, 9.85, 23.57], [-2.35, 9.81, 25.89], [-4.62, 11.54, 25.88], [-2.32, 6.49, 25.94], [-4.61, 6.38, 28.51], [-2.29, 8.13, 28.03], [-4.6, 9.88, 28.29], [-6.96, 9.84, 7.32], [0.0, 4.96, 7.52], [-6.96, 6.56, 7.22], [0.0, 0.02, 9.65], [-6.97, 8.24, 9.63], [-0.0, 3.27, 9.65], [2.32, 3.28, 11.96], [0.0, 4.92, 11.96], [-6.96, 6.57, 11.96], [0.0, 6.57, 14.29], [-6.96, 8.21, 14.29], [0.0, 3.28, 14.29], [-6.96, 9.85, 16.61], [0.0, 4.92, 16.61], [-6.96, 6.57, 16.61], [0.0, 0.0, 18.93], [-6.96, 8.21, 18.93], [0.0, 3.28, 18.93], [-6.96, 9.85, 21.25], [0.0, 4.92, 21.25], [2.32, 6.57, 21.25], [0.0, 0.0, 23.57], [-6.96, 8.21, 23.57], [0.0, 3.28, 23.57], [-6.92, 9.83, 25.9], [-0.03, 4.91, 25.81], [-6.94, 6.51, 25.99], [-0.25, 0.47, 28.09], [-6.86, 8.18, 28.12], [0.26, 3.59, 28.25], [-2.32, 3.27, 7.32], [-4.64, 4.96, 7.52], [2.32, 6.56, 7.22], [0.0, 6.59, 9.65], [-2.32, 1.68, 9.63], [-0.0, 9.83, 9.65], [-2.32, 3.28, 11.96], [-4.64, 4.92, 11.96], [2.32, 6.57, 11.96], [-4.64, 6.57, 14.29], [2.32, 8.21, 14.29], [0.0, 9.85, 14.29], [-2.32, 3.28, 16.61], [-4.64, 4.92, 16.61], [2.32, 6.57, 16.61], [0.0, 6.57, 18.93], [-2.32, 1.64, 18.93], [0.0, 9.85, 18.93], [-2.32, 3.28, 21.25], [-4.64, 4.92, 21.25], [-2.32, 6.57, 21.25], [0.0, 6.57, 23.57], [2.32, 8.21, 23.57], [-4.64, 3.28, 23.57], [-2.31, 3.2, 25.92], [-4.64, 4.94, 25.86], [2.34, 6.49, 25.79], [0.36, 6.7, 28.15], [-2.25, 3.02, 28.77], [-0.06, 9.69, 28.03], [-3.88, 2.83, 48.86], [-1.48, 6.23, 48.86], [-0.87, 3.25, 48.66], [-1.21, 8.41, 48.13], [-0.14, 5.1, 48.02], [-2.38, 1.93, 48.02], [-3.58, 5.16, 48.34], [-3.15, 9.78, 48.03], [-5.28, 4.36, 46.92], [-3.39, 7.03, 46.92], [-2.84, 2.59, 46.22], [-0.91, 5.32, 46.22], [-0.83, 8.14, 45.88], [-5.45, 6.48, 45.28], [-2.24, 6.68, 45.28], [-4.56, 3.39, 45.28], [1.02, 6.83, 45.13], [-3.56, 5.15, 44.67], [-1.55, 10.51, 44.12], [-3.31, 8.03, 44.12], [0.77, 8.91, 43.55], [-1.03, 6.38, 43.55], [-1.25, 3.51, 43.04], [-1.27, 8.46, 42.52], [0.11, 5.01, 42.45], [-2.21, 1.73, 42.45], [-3.15, 4.86, 42.38], [-3.18, 9.8, 41.85], [-5.2, 4.4, 41.34], [-3.41, 6.93, 41.34], [-2.87, 2.76, 40.75], [-1.08, 5.29, 40.75], [-0.86, 8.16, 40.24], [-5.47, 6.5, 39.72], [-2.21, 6.66, 39.65], [-4.53, 3.37, 39.65], [1.05, 6.82, 39.58], [-3.57, 5.15, 39.05], [-1.55, 10.55, 38.54], [-3.35, 8.02, 38.54], [0.77, 8.91, 37.95], [-1.03, 6.38, 37.95], [-1.25, 3.51, 37.44], [-1.27, 8.46, 36.92], [0.11, 5.01, 36.85], [-2.21, 1.73, 36.85], [-3.15, 4.86, 36.78], [-3.18, 9.8, 36.25], [-5.2, 4.4, 35.74], [-3.41, 6.93, 35.74], [-2.89, 2.69, 35.1], [-1.14, 5.29, 35.21], [-0.88, 8.17, 34.56], [-5.45, 6.54, 34.14], [-2.19, 6.61, 34.04], [-4.53, 3.38, 34.02], [1.1, 6.89, 34.06], [-3.49, 5.08, 33.48], [-6.13, 4.41, 33.18], [-3.58, 7.88, 33.15], [0.71, 9.0, 32.18], [-1.22, 6.23, 32.24], [-1.18, 3.35, 31.69], [-1.19, 8.14, 30.97], [0.23, 4.85, 31.34], [2.37, 8.18, 31.13], [-3.15, 4.89, 31.23], [-2.88, 9.73, 31.23], [-5.22, 5.03, 30.16], [-3.33, 7.03, 30.28], [-8.53, 6.11, 48.86], [-6.13, 9.51, 48.86], [-5.52, 6.53, 48.66], [3.43, 5.13, 48.13], [-4.78, 8.39, 48.02], [-7.02, 5.22, 48.02], [1.06, 1.88, 48.34], [1.49, 6.5, 48.03], [-0.64, 1.08, 46.92], [1.25, 3.75, 46.92], [-7.48, 5.88, 46.22], [-5.56, 8.6, 46.22], [-5.47, 11.42, 45.88], [-0.81, 3.2, 45.28], [-6.89, 9.96, 45.28], [-9.21, 6.68, 45.28], [-3.62, 10.11, 45.13], [1.08, 1.86, 44.67], [3.09, 7.23, 44.12], [1.34, 4.74, 44.12], [-3.87, 12.2, 43.55], [-5.67, 9.66, 43.55], [-5.89, 6.79, 43.04], [3.37, 5.18, 42.52], [-4.53, 8.3, 42.45], [-6.86, 5.02, 42.45], [-7.8, 8.14, 42.38], [1.47, 6.52, 41.85], [-0.55, 1.12, 41.34], [1.24, 3.65, 41.34], [-7.52, 6.04, 40.75], [-5.72, 8.58, 40.75], [-5.5, 11.44, 40.24], [-0.83, 3.21, 39.72], [-6.86, 9.94, 39.65], [-9.18, 6.66, 39.65], [-3.59, 10.1, 39.58], [1.07, 1.87, 39.05], [3.09, 7.27, 38.54], [1.3, 4.74, 38.54], [-3.87, 12.2, 37.95], [-5.67, 9.66, 37.95], [-5.89, 6.79, 37.44], [3.37, 5.18, 36.92], [-4.53, 8.3, 36.85], [-6.86, 5.02, 36.85], [-7.8, 8.14, 36.78], [1.47, 6.52, 36.25], [-0.55, 1.12, 35.74], [1.24, 3.65, 35.74], [-7.56, 6.06, 35.15], [-5.78, 8.62, 35.19], [-5.55, 11.52, 34.64], [-0.83, 3.26, 34.1], [-6.87, 9.97, 34.01], [-9.19, 6.67, 34.03], [-3.58, 10.11, 33.98], [1.02, 1.92, 33.46], [3.01, 7.29, 32.84], [1.02, 4.82, 33.2], [-3.85, 12.37, 32.24], [-5.44, 9.8, 32.52], [-6.04, 7.07, 31.8], [-5.66, 11.53, 31.05], [-4.44, 8.32, 31.42], [-6.74, 5.02, 31.41], [-8.05, 8.12, 31.2], [0.88, 6.7, 30.38], [3.88, 7.07, 30.16], [1.73, 3.73, 30.89]], "largest_force_eV_per_A": 0.071}, "notes_on_the_results": {"warnings": ["The joined cell has rearranged, moving an atom of Pt in YPtSb by 1.5 Å, and another search could end elsewhere."]}, "run_times": ["structure search with the learned potential PET-MAD and D3 (230 atoms): 365 s on 16 vCPUs (Intel Xeon).", "r²SCAN+rVV10 potentials and edges of a bulk crystal in our DFT code, 2 runs (3 to 20 atoms): 6 s each on 16 vCPUs (AMD EPYC).", "HSE06 band edges of a bulk crystal in our DFT code (3 atoms): 9 s on 16 vCPUs (AMD EPYC).", "HSE06 band edges of a bulk crystal in our DFT code (20 atoms): 22 s on 60 vCPUs (AMD EPYC).", "r²SCAN+rVV10 relaxation of a slab in our DFT code, 3 runs (90 to 230 atoms): 204 to 3,008 s each on 16 vCPUs (Intel Xeon).", "r²SCAN+rVV10 single point of a slab in our DFT code, 3 runs (90 to 230 atoms): 80 to 523 s each on 16 vCPUs (AMD EPYC, Intel Xeon)."]}